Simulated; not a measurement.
{"property": "migration barrier, by several methods", "host": "Si", "host_structure": "diamond-cubic", "defect": "interstitial Ar", "charge": 0, "unpaired_electrons": 0, "definition": "The highest point of the lowest path that was found on which the guest can travel without end in at least one direction, counted from the defect's lowest form (a form is a relaxed local minimum), at a fixed charge and spin. As for diffusion in equilibrium, the path needn't pass through that form, though a guest that starts there has to get out of it first. The guest may take a host atom's site while that atom stays beside it (within 3.3 Å for the lowest form, unless the path has a lower one, and about 4.7 Å on the way, or 0.3 Å more in the larger cell). It leaves out the energy to form the defect, and any trapping at others. That path is r²SCAN's, for travel in all three dimensions, to within about 0.05 eV. Only this charge was tried. It needn't be the stable one at a given Fermi level.", "in_every_method": "The structures are r²SCAN's, in fixed supercells on the host's r²SCAN lattice, and the other methods' values are at those. A method shares the doubts of those that it builds on. There is no zero-point, thermal or spin–orbit term, and the two functionals have no added dispersion term. The values are for supercells with no spin polarisation, and a state with opposite moments on two parts of the defect can be lower.", "check_against_measurements": "The measured barriers were of guests and vacancies, mostly in silicon, all under 2.1 eV, and none of a halogen. RPA+ and CCSD(T) came no nearer than r²SCAN. The search can miss a lower form or path, which no later method would mend, and a measured barrier can include trapping or be along a harder direction.", "methods": [{"method": "r²SCAN", "program": "dft", "how": "Plane-wave PAW DFT, on the host's r²SCAN lattice, with the supercell fixed and all atoms free. Forms were relaxed from many starts and joined by climbing-image elastic bands, in r²SCAN at 420 eV, in 64 sites with 2×2×2 k-points. The search then went on from its low forms and hops in 216 sites with one mean-value k-point. In all it took 83 relaxations and 96 bands in r²SCAN. r²SCAN's barrier is from single points on the deciding structures, at 520 eV with 2×2×2 k-points. Those runs were made earlier, and aren't among the times below.", "known_error": "It missed 20 measured barriers in covalent semiconductors by 0.11 eV on average (at worst 0.75 too low).", "barrier_eV": 1.18}, {"method": "HSE06", "program": "dft", "how": "r²SCAN's value, plus the change from r²SCAN to HSE06 in self-consistent single points, in 64 sites at 520 eV with 2×2×2 k-points.", "known_error": "It missed 20 measured barriers in covalent semiconductors by 0.14 eV on average (at worst 0.76 too low).", "barrier_eV": 1.27}, {"method": "RPA+ on r²SCAN's orbitals", "program": "dft", "how": "r²SCAN's value, plus the change from r²SCAN to exact exchange with random-phase correlation and a local short-range correction, evaluated once on r²SCAN's orbitals. That is for the whole cell of 64 sites at 500 eV, without the cores' correlation, at the one k-point (½, ½, 0).", "known_error": "It missed 19 measured barriers in covalent semiconductors by 0.11 eV on average (at worst 0.78 too low). Another k-point moved its change by up to 0.24 eV in a test with a small gap, and by 0.03 or less in four others.", "barrier_eV": 1.28, "each_run_with_its_scf": ["5.3 minutes on 32 vCPUs, with 13 GiB", "6.1 minutes on 32 vCPUs, with 13 GiB"]}, {"method": "RPA+ on HSE06's orbitals", "program": "dft", "how": "HSE06's value, plus the change from HSE06 to exact exchange with random-phase correlation and a local short-range correction, evaluated once on HSE06's orbitals. That is for the whole cell of 64 sites at 500 eV, without the cores' correlation, at the one k-point (½, ½, 0).", "known_error": "It missed 20 measured barriers in covalent semiconductors by 0.11 eV on average (at worst 0.77 too low). Other k-points moved its change by up to 0.05 eV in five hops in Si and Ge.", "barrier_eV": 1.27, "each_run_with_its_scf": ["6.4 minutes on 32 vCPUs, with 17 GiB", "5.9 minutes on 32 vCPUs, with 17 GiB"]}, {"method": "CCSD(T) embedded in RPA+", "program": "dft", "how": "The value in RPA+ on HSE06's orbitals, plus the change when coupled cluster with singles, doubles and perturbative triples replaces it for 64 electrons on and around 1 Ar and 10 Si, in the same cell and at the same k-point. It keeps about 8 to 11 virtual natural orbitals for each occupied one, with an MP2 correction for more. The rest of the crystal stays in RPA+.", "known_error": "It missed 20 measured barriers in covalent semiconductors by 0.11 eV on average (at worst 0.73 too low). A larger region or more virtual orbitals moved it by up to 0.03 eV in five simple closed-shell hops.", "barrier_eV": 1.27, "each_run_with_its_scf_and_rpa": ["32.7 minutes on 32 vCPUs, with 43 GiB", "32.9 minutes on 32 vCPUs, with 42 GiB"]}], "warnings_in_those_runs": {"correlation_precision": "With these settings, the correlated method runs partly below double precision."}, "structures": {"about": "r²SCAN's places in the smaller cell, in Å, of the atoms near the change, at the minimum and then at the saddle, where like atoms are paired by nearness. The saddle needn't lie beside the minimum, so the arrows needn't show a single hop, and an atom's periodic image may be nearer to the guest than the place that is shown. A star marks CCSD(T)'s region.", "unit_cell_ang": [[5.444, 0.0, 0.0], [0.0, 5.444, 0.0], [0.0, 0.0, 5.444]], "supercell_ang": [[0.0, -10.888, 0.0], [-10.888, 0.0, 0.0], [0.0, 0.0, -10.888]], "atoms": ["Ar* 0.00 0.00 0.00 → 0.68 -0.68 0.68", "Si* 0.00 0.00 2.81 → -0.13 0.13 2.91", "Si* -1.47 -1.46 1.46 → -1.55 -1.49 1.49", "Si* 1.46 1.46 1.46 → 1.49 1.56 1.49", "Si* 2.81 0.00 0.00 → 2.91 0.13 -0.13", "Si* 1.46 -1.46 -1.46 → 1.49 -1.49 -1.55", "Si* 0.00 -2.81 0.00 → -0.13 -2.91 -0.13", "Si* -1.46 1.46 -1.46 → -1.30 1.30 -1.30", "Si* 0.00 0.00 -2.81 → 0.04 -0.04 -2.73", "Si* -2.81 0.00 0.00 → -2.73 -0.04 0.04", "Si* 0.00 2.82 0.00 → 0.04 2.73 0.04"]}, "run_times": ["r²SCAN single point, in the DFT code, 2 runs (65 atoms): 14 to 16 s each on 16 vCPUs (AMD EPYC).", "HSE06 single point, in the DFT code, 2 runs (65 atoms): 64 to 66 s each on 16 vCPUs (AMD EPYC).", "RPA+ single point on r²SCAN's orbitals, in the DFT code, 2 runs (65 atoms): 320 to 367 s each on 32 vCPUs (AMD EPYC).", "RPA+ single point on HSE06's orbitals, in the DFT code, 2 runs (65 atoms): 353 to 388 s each on 32 vCPUs (AMD EPYC).", "CCSD(T) within RPA+ single point on HSE06's orbitals, in the DFT code, 2 runs (65 atoms): 1,963 to 1,977 s each on 32 vCPUs (AMD EPYC)."]}